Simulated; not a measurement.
{"formula": "Tl2Pt(IO3)6", "space_group": "R-3", "property": "orbital make-up of the electronic states", "method": {"name": "r²SCAN, with Löwdin's projections of the states", "program": "our DFT code", "known_error": "In our tests on 61 crystals, our DFT code and VASP agreed within 0.05 eV on a centre and 1 point on a share nine times in ten, but another choice of orbitals often changes a share by 10 to 60% of itself, and typically moves a centre by 0.1 eV, or by 0.3 for an early metal's d and 0.7 for a metal's p."}, "notes": ["Our DFT code projects the states on free atoms' orbitals, made orthogonal by Löwdin's method, and our own script averages over energy, so counts and shares are approximate.", "A shell's centre is the mean energy of the middle 80% of its filled states, over all its element's atoms, and its marks are the means around their 10% and 90% points. Its count includes its share of the bonds, so a formally empty shell has one too.", "What a shell has below the lowest energy that is counted, as in the 2s bands of N, O and F, is left out, so its count can be short.", "Energies are from the valence-band top, and states are counted down to −12 eV, or −17 for Tl 6s. A shell may have gaps between its marks, so its centre is a mean and needn't be a level. Weight in a distant band can pull a mark far out, and the centre too.", "The shares of the highest filled and the lowest empty state are means over any states that are degenerate with them. Those within 0.3 eV can differ, since a flatter band nearby can outweigh that state.", "The rest of the states lies in shells that aren't named, such as most elements' outer s, or in no orbital, as between the atoms. Most metals' empty p shells aren't projected on, so their neighbours' counts and shares take in part of that weight.", "These states are calculated without spin–orbit coupling, which would split I 5p, Pt 5d and Tl 6p.", "The remaining notes are on the crystal's structure and ground state.", "In our tests on compounds of Rh, Ir, Pd, Pt or Au with oxygen or a halogen, the gap in r²SCAN was typically 30 to 50% narrower than HSE06's, which may itself be too wide."], "values": {"filled_shells": {"Tl 6s": {"electrons_per_atom": 1.9, "centre_eV": -2.28, "lower_mark_eV": -4.8, "upper_mark_eV": -0.4}, "Tl 6p": {"electrons_per_atom": 0.5, "centre_eV": -3.28, "lower_mark_eV": -6.2, "upper_mark_eV": -1.2}, "Pt 5d": {"electrons_per_atom": 7.6, "centre_eV": -3.66, "lower_mark_eV": -7.1, "upper_mark_eV": -0.4}, "I 5p": {"electrons_per_atom": 2.2, "centre_eV": -5.52, "lower_mark_eV": -7.6, "upper_mark_eV": -2.4}, "O 2p": {"electrons_per_atom": 4.8, "centre_eV": -2.95, "lower_mark_eV": -6.4, "upper_mark_eV": -1.0}}, "shares_within_0.3_eV_of_the_valence_band_top_percent": {"O 2p": 54, "Pt 5d": 22, "Tl 6s": 19, "Tl 6p": 2, "I 5p": 1, "the rest": 2}, "shares_within_0.3_eV_of_the_conduction_band_bottom_percent": {"Pt 5d": 38, "O 2p": 37, "I 5p": 13, "Tl 6p": 1, "the rest": 10}, "shares_of_the_highest_filled_state_percent": {"O 2p": 55, "Tl 6s": 27, "Pt 5d": 15, "Tl 6p": 1, "the rest": 3}, "shares_of_the_lowest_empty_state_percent": {"Pt 5d": 37, "O 2p": 35, "I 5p": 15, "Tl 6p": 2, "the rest": 11}}, "structure": {"cell": {"a": 11.423, "c": 11.469}, "sites": [["Tl", "6c", 0, 0, 0.3327], ["Pt", "3a", 0, 0, 0], ["I", "18f", 0.0222, 0.4131, 0.7748], ["O", "18f", 0.0475, 0.57, 0.3615], ["O", "18f", 0.0613, 0.5347, 0.122], ["O", "18f", 0.0747, 0.9152, 0.1074]], "relaxed_in": "r²SCAN", "starting_structure": "a guess, made by putting other elements into another crystal's structure, and relaxing or resizing it with learned potentials"}, "ground_state": {"method": "r²SCAN", "program": "our DFT code", "energy_above_hull_meV_per_atom": 0, "magnetic_order": "none"}, "run_times": {"this_property": ["Our DFT code, r²SCAN single point with density of states (27 atoms, 4×4×4 k-mesh, 8×8×8 k-mesh for the density of states): 25 s on 16 vCPUs (AMD EPYC)."]}}